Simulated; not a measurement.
{"formula": "Ce4IrAt5", "space_group": "C2/m", "property": "a calculation that gave no result", "of": {"calculation": "relaxation and ground state"}, "method": {"name": "r²SCAN+rVV10", "program": "dft"}, "structure": {"cell": {"a": 20.619, "b": 4.413, "c": 9.564, "beta": 103.38}, "sites": [["Ce", "4i", 0.1426, 0, 0.0752], ["Ce", "4i", 0.4997, 0, 0.2057], ["Ir", "2a", 0, 0, 0], ["At", "2c", 0, 0, 0.5], ["At", "4i", 0.3264, 0, 0.1713], ["At", "4i", 0.3317, 0, 0.6573]], "relaxed_in": null, "starting_structure": "a guess, made by putting other elements into another crystal's structure, with its cell estimated from like compounds, by learned potentials and a fit to DFT's volumes"}, "notes_on_the_results": {"notes": ["It was stopped before it finished."]}, "run_times": {"relaxation_and_ground_state": ["The learned potential PET-MAD, first guess at the structure, which DFT may not use (10 atoms): 12 s on 4 vCPUs (Intel Xeon).", "r²SCAN+rVV10 single point, 2 runs (10 atoms, spin-polarised): 6.6 min (24 k-points) and 10 min (25 k-points) on 4 vCPUs (Intel Xeon).", "r²SCAN+rVV10 single point, 31 runs (light settings): from 86 s (10 atoms, 135 k-points) to 2.2 h (20 atoms, 72 k-points, spin-polarised) on 16 vCPUs, summing to 17 h.", "r²SCAN+rVV10 single point, 5 runs (spin-polarised): from 31 min (10 atoms, 270 k-points) to 2.4 h (20 atoms, 144 k-points) on 32 vCPUs, summing to 8.3 h.", "r²SCAN+rVV10 relaxation, 2 runs (10 atoms, spin-polarised): 25 min (36 k-points, 9 steps) and 38 min (108 k-points, 22 steps) on 16 vCPUs (Intel Xeon).", "r²SCAN+rVV10 relaxation, 3 runs (10 atoms, spin-polarised): from 33 min (270 k-points, 8 steps) to 47 min (288 k-points, 4 steps) on 32 vCPUs (Intel Xeon), summing to 2.0 h.", "r²SCAN+rVV10 relaxation, with its SCF unconverged, 5 runs (spin-polarised): from 1.9 min (10 atoms, 36 k-points) to 46 min (10 atoms, 288 k-points, 2 steps) on 16 vCPUs, summing to 83 min.", "r²SCAN+rVV10 relaxation, unfinished, 2 runs (20 atoms, 60 k-points, spin-polarised): 5.0 h each on 32 vCPUs (Intel Xeon).", "r²SCAN+rVV10 single point, with its SCF unconverged, 2 runs (20 atoms, 144 k-points, spin-polarised): 28 to 29 min each on 16 vCPUs (Intel Xeon).", "Together these used 974 vCPU-hours."]}}